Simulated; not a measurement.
{"material": "Im-3m Ra(110) on P4₂/mnm GeO₂(100)", "family": "metals on semiconductors and insulators", "design": {"substrate": "GeO2", "film": "Ra", "fit": 1}, "method": "One abrupt interface between two stoichiometric slabs in vacuum, at 0 K, with the film strained to the substrate. Indices are on the axes of each space group's standard setting. Each crystal was relaxed beforehand in r²SCAN+rVV10 in VASP. The learned potential PET-MAD ranked its faces and endings, and with D3 chose the arrangement, and but for magnetic metals and some other magnets set the film's thinning and inner displacements and each slab's far face, which DFT holds as they are. r²SCAN+rVV10 in our DFT code (PAW, 480 eV, dipole correction) relaxed up to 6 Å on each side of the interface, and the same atoms of each slab alone, for up to three pairs of endings. The values are those of the pair with the highest work of separation less the cost of its two cuts, which is the potential's less what the bare slabs gain in DFT. Band edges are those of the unstrained bulk crystals in HSE06, plus any spin–orbit shift from r²SCAN in VASP, lined up by the atoms' potentials in each slab's middle, and followed to the interface along any field there.", "check_against_measurements": {"summary": "The barriers were compared with published measurements on 249 pairs, whatever face was measured and with a pair's two barriers related by its measured gap, and were 0.45 eV off for electrons and 0.53 for holes (root mean square), with the largest misses on wide gaps. Their differences between two substrates under one metal beat predicting none, though for electrons only narrowly without the gaps of over 5 eV, but those between two metals on one substrate didn't: they were 0.44 eV off against 0.38, though 70% of those measured at 0.2 eV or more had the right sign. The works were compared with those of 62 pairs, mostly from liquid drops on ceramics or glass and then raised by 28% (the median by which the solid metals' calculated surface energies exceed their liquids' measured surface tensions), and were 0.76 J/m² too high on average, most of all on nitrides, SiC and diamond, and their differences were worse than predicting none (1.04 against 0.54 J/m²). The dipole is unchecked. Where two metals' barriers were calculated to differ by 0.65 eV or more, the measured difference was typically a third of that, so a ranking of metals is the calculation's, and may not hold in real contacts. The 25 electron barriers that were calculated at 0.6 eV or less, with 1.5 eV or more for holes, were 0.5 eV too low on average. About a fifth of the library was added after this comparison: most of its magnets, ordered alloys and semimetals, every crystal of over 24 atoms, and those with Pr, Nd or a noble gas. Eleven electron barriers with those metals, seven of them Cr's, were then 0.77 eV off, or 0.43 without Cr on BN, which was 2.2 eV too low. Three more were stopped unfinished.", "properties": {"electron barrier": {"bar": "missed, with an error in a change of substrate of 0.63 eV, against a bar of 0.40 and 1.31 for predicting no change", "least_change_taken_as_resolved": "0.65 eV"}, "hole barrier": {"bar": "missed, with an error in a change of substrate of 0.80 eV, against a bar of 0.40 and 1.71 for predicting no change", "least_change_taken_as_resolved": "0.8 eV"}}, "failed": {"a barrier's change between two metals on one substrate": "an error of 0.44 eV, against a bar of 0.40 and 0.38 for predicting no change", "work of separation": "an error in a change of 1.04 J/m², against a bar of 0.45 and 0.54 for predicting no change"}}, "known_limit": "Against measurements of liquid metals on crystals with a gap, this method's works of separation did worse than predicting no change. They are those of ideal, clean faces, and can be many times the measured ones, above all on diamond, SiC and nitrides.", "warnings": ["Nothing tests how far the two crystals would react in time, or whether this interface could be grown. Other faces, endings or oxygen contents can give very different values."], "caution": "Some of these results are doubtful; see the notes after them.", "substrate": {"formula": "GeO2", "space_group": "P4_2/mnm", "lattice_lengths_A": [4.4, 4.4, 2.875], "face": "(100)", "cells_in_the_ending": 1, "outer_planes_before_relaxing": "O, Ge at 0.9 Å, O at 1.7 Å, O at 2.2 Å", "on_the_relaxed_bare_face": "each element's outermost atom lies at a depth of 0.0 Å for O and 1.0 Å for Ge", "hse06_gap_eV": 3.75, "r2scan_rvv10_gap_without_spin_orbit_coupling_eV": 2.51, "spin_orbit_coupling_included": true, "bare_ionisation_energy_eV": 9.57, "bare_electron_affinity_eV": 5.82}, "film": {"formula": "Ra", "space_group": "Im-3m", "lattice_lengths_A": [5.197, 5.197, 5.197], "face": "(110)", "cells_in_the_ending": 1, "outer_planes_before_relaxing": "Ra, Ra at 3.7 Å", "note": "The lattice lengths are the unstrained crystal's, and the bare levels the strained film's.", "bare_work_function_eV": 2.37}, "fit": "2 cells of Ra(110) on 3 of GeO₂(100), with [001] along [01-1], in 37.9 Å² and 80 atoms; the film is strained by +3.7% and −4.2% in the plane and +0.1% along its normal", "values": {"electron_barrier_eV": 0.23, "hole_barrier_eV": 3.52, "work_of_separation_J_per_m2": 2.24, "shortest_distance_across_A": 2.57, "interface_dipole_eV": -3.69}, "standard_errors": {"electron_barrier_eV": 0.2, "hole_barrier_eV": 0.2, "interface_dipole_eV": 0.2}, "definitions": {"electron_barrier_eV": "The substrate's conduction edge less the Fermi level.", "hole_barrier_eV": "The Fermi level less the substrate's valence edge.", "work_of_separation_J_per_m2": "The energy to part the interface into two relaxed slabs, with the film still strained.", "shortest_distance_across_A": "The shortest distance between an atom of the substrate and one of the film.", "interface_dipole_eV": "How far joining raises the film's levels against the substrate's, from where a common vacuum level puts them.", "standard_errors": "Rough allowances for tied endings, a field in a slab, charge in r²SCAN's bands or a semimetal's gap on the k-mesh. They aren't statistical, and leave out the method's own error."}, "search": ["the learned potential PET-MAD, with D3's dispersion, relaxed 32 placings, and has a work of separation of 2.53 J/m² for this one", "GeO₂ ends, before relaxing and in one cell of its face, in O, Ge at 0.9 Å, O at 1.7 Å, O at 2.2 Å"], "other_endings": [], "bonding": "shortest distance across 2.57 Å (Ra–O, the film's atom first); contacts within 1.17 times their covalent radii and 0.7 Å of both atoms' shortest: Ra–O 18.4 per nm² at 2.57–3.12 Å, Ra–Ge 5.3 per nm² at 3.24–3.29 Å", "structure": {"cell_A": [[2.875, 4.4, 0.0], [-5.751, 4.4, 0.0], [0.0, 0.0, 43.2]], "symbols": "O Ge O O Ge O O Ge O O Ge O O Ge O O Ge O O Ge O O Ge O O Ge O O Ge O O Ge O O Ge O O Ge O O Ge O O Ge O O Ge O O Ge O O Ge O O Ge O O Ge O O Ge O O Ge O O Ge O O Ge O Ra Ra Ra Ra Ra Ra Ra Ra", "substrate_atoms": 72, "positions_from_the_learned_potential_A": [[-2.88, 6.0, 6.56], [-1.44, 6.52, 7.53], [-2.88, 7.6, 8.3], [-1.44, 5.32, 8.91], [-2.88, 4.4, 9.73], [-4.31, 3.54, 10.57], [-2.88, 5.74, 11.08], [-1.44, 6.6, 11.93], [-2.88, 7.46, 12.79], [-1.44, 5.26, 13.27], [-2.88, 4.4, 14.13], [-4.31, 3.54, 14.99], [-2.88, 5.74, 15.47], [-1.44, 6.6, 16.33], [-2.88, 7.46, 17.19], [-1.44, 5.26, 17.67], [-2.88, 4.4, 18.53], [-4.31, 3.57, 19.41], [-2.85, 5.72, 19.93], [-1.43, 6.66, 20.7], [-2.89, 7.47, 21.55], [-1.42, 5.48, 22.3], [-2.83, 4.49, 22.99], [-3.32, 5.12, 24.59], [-0.0, 1.6, 6.56], [-4.31, 6.52, 7.53], [0.0, 3.2, 8.3], [-4.31, 5.32, 8.91], [0.0, 0.0, 9.73], [1.44, 3.54, 10.57], [-0.0, 1.34, 11.08], [1.44, 2.2, 11.93], [-0.0, 3.06, 12.79], [-4.31, 5.26, 13.27], [0.0, 0.0, 14.13], [1.44, 3.54, 14.99], [0.0, 1.34, 15.47], [1.44, 2.2, 16.33], [-0.0, 3.06, 17.19], [-4.31, 5.26, 17.67], [0.0, 0.0, 18.53], [1.43, 3.56, 19.43], [-0.01, 1.34, 19.94], [-4.31, 6.59, 20.69], [0.04, 3.06, 21.68], [-4.31, 5.29, 22.14], [-2.87, 8.69, 22.93], [0.58, 4.72, 24.57], [-0.0, 6.0, 6.56], [-1.44, 2.12, 7.53], [-2.88, 3.2, 8.3], [1.44, 5.32, 8.91], [0.0, 4.4, 9.73], [-1.44, 3.54, 10.57], [-0.0, 5.74, 11.08], [-1.44, 2.2, 11.93], [-2.88, 3.06, 12.79], [1.44, 5.26, 13.27], [0.0, 4.4, 14.13], [-1.44, 3.54, 14.99], [-0.0, 5.74, 15.47], [-1.44, 2.2, 16.33], [-2.88, 3.06, 17.19], [1.44, 5.26, 17.67], [0.0, 4.4, 18.53], [-1.43, 3.56, 19.46], [-0.01, 5.74, 19.96], [-1.44, 2.22, 20.77], [-2.91, 3.13, 21.65], [1.43, 5.27, 22.16], [-0.06, 4.41, 22.94], [-1.5, 3.47, 23.76], [2.39, 3.88, 36.64], [0.9, 1.68, 32.84], [2.33, 3.87, 29.22], [0.2, 2.08, 25.41], [-1.92, 3.88, 36.64], [-0.54, 6.08, 32.84], [-1.95, 3.9, 29.23], [-1.16, 6.57, 25.46]], "relaxed_positions_A": [[-2.88, 6.0, 6.56], [-1.44, 6.52, 7.53], [-2.88, 7.6, 8.3], [-1.44, 5.32, 8.91], [-2.88, 4.4, 9.73], [-4.31, 3.54, 10.57], [-2.88, 5.74, 11.08], [-1.44, 6.6, 11.93], [-2.88, 7.46, 12.79], [-1.44, 5.26, 13.27], [-2.88, 4.4, 14.13], [-4.31, 3.54, 14.99], [-2.88, 5.74, 15.47], [-1.44, 6.6, 16.33], [-2.88, 7.46, 17.19], [-1.44, 5.26, 17.67], [-2.88, 4.4, 18.53], [-4.31, 3.54, 19.36], [-2.85, 5.73, 19.9], [-1.41, 6.62, 20.73], [-2.86, 7.5, 21.5], [-1.47, 5.46, 22.32], [-2.92, 4.47, 23.17], [-3.18, 5.48, 24.69], [-0.0, 1.6, 6.56], [-4.31, 6.52, 7.53], [0.0, 3.2, 8.3], [-4.31, 5.32, 8.91], [0.0, 0.0, 9.73], [1.44, 3.54, 10.57], [-0.0, 1.34, 11.08], [1.44, 2.2, 11.93], [0.0, 3.06, 12.79], [-4.31, 5.26, 13.27], [0.0, 0.0, 14.13], [1.44, 3.54, 14.99], [0.0, 1.34, 15.47], [1.44, 2.2, 16.33], [0.0, 3.06, 17.19], [-4.31, 5.26, 17.67], [0.0, 0.0, 18.53], [1.44, 3.53, 19.37], [-0.01, 1.36, 19.88], [-4.31, 6.6, 20.7], [0.01, 3.1, 21.62], [-4.32, 5.42, 22.14], [-2.81, 8.74, 22.87], [0.65, 4.75, 24.53], [-0.0, 6.0, 6.56], [-1.44, 2.12, 7.53], [-2.88, 3.2, 8.3], [1.44, 5.32, 8.91], [0.0, 4.4, 9.73], [-1.44, 3.54, 10.57], [-0.0, 5.74, 11.08], [-1.44, 2.2, 11.93], [-2.88, 3.06, 12.79], [1.44, 5.26, 13.27], [0.0, 4.4, 14.13], [-1.44, 3.54, 14.99], [0.0, 5.74, 15.47], [-1.44, 2.2, 16.33], [-2.88, 3.06, 17.19], [1.44, 5.26, 17.67], [0.0, 4.4, 18.53], [-1.43, 3.52, 19.36], [-0.01, 5.7, 19.9], [-1.45, 2.21, 20.76], [-2.87, 3.1, 21.54], [1.43, 5.27, 22.12], [-0.08, 4.43, 22.92], [-1.45, 3.48, 23.82], [1.77, 4.42, 36.84], [0.27, 2.21, 33.03], [1.67, 4.42, 29.47], [0.22, 2.1, 25.34], [-2.55, 4.42, 36.84], [-1.17, 6.61, 33.03], [-2.63, 4.46, 29.38], [-1.01, 6.68, 25.36]], "largest_force_eV_per_A": 0.148}, "notes_on_the_results": {"warnings": ["The Fermi level has reached r²SCAN's own conduction band, whose carriers hold it back, so the barriers are less sure. The edges are read just behind the relaxed atoms.", "The joined cell has rearranged, moving an atom of O in GeO₂ by 2.4 Å, and another search could end elsewhere.", "The crystals have begun to react or mix, and the values include that. These atoms have lost at least half of their shortest bonds to their own crystal, and are bonded to the other: 2 O of GeO₂ (from Ge to Ra)."]}, "run_times": ["structure search with the learned potential PET-MAD and D3 (80 atoms): 252 s on 16 vCPUs (AMD EPYC).", "r²SCAN+rVV10 potentials and edges of a bulk crystal in our DFT code (6 atoms): 4 s on 16 vCPUs (AMD EPYC).", "HSE06 band edges of a bulk crystal in our DFT code (6 atoms): 5 s on 16 vCPUs (AMD EPYC).", "r²SCAN+rVV10 relaxation of a slab in our DFT code, 3 runs (8 to 80 atoms): 48 to 1,896 s each on 16 vCPUs (Intel Xeon).", "r²SCAN+rVV10 single point of a slab in our DFT code, 2 runs (8 to 80 atoms): 31 to 1,181 s each on 16 vCPUs (Intel Xeon).", "r²SCAN+rVV10 relaxation of a slab in our DFT code (72 atoms): 152 s on 16 vCPUs (Intel Xeon).", "r²SCAN+rVV10 single point of a slab in our DFT code (72 atoms): 247 s on 16 vCPUs (Intel Xeon)."]}